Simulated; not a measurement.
{"formula": "LiSr2AtO6", "space_group": "C2/m", "property": "Bader charges", "method": {"name": "r²SCAN, with Bader's analysis of the density", "program": "our DFT code", "known_error": "In our tests on over 100 crystals, our DFT code's and VASP's mean charges of an element differed by 0.01 e in the median, and by about 0.3 e at most, in perchlorates, where our DFT code's match a calculation with all the electrons."}, "notes": ["A Bader charge is not an oxidation state: in a salt it's usually smaller, and in an alloy it also counts how the atoms share the space.", "Our own script averages the atoms' charges, and gives any maximum of the density on a bond between two like atoms of a non-metal or metalloid to those atoms.", "The values leave out spin–orbit coupling.", "The remaining notes are on the crystal's structure and ground state.", "Nearly all the compounds of At from which the hull is built are copies of like elements' compounds, so a missing competing phase is likelier than usual.", "Spin–orbit coupling, left out unless a result names it, is strong in At. In our r²SCAN tests it raised four astatides' formation energies by 0.2 eV per At atom, lowered KAtF₄'s by as much, and narrowed the astatides' gaps by up to 0.9 eV.", "The gap in r²SCAN is typically 20 to 30% too narrow, by our tests."], "values": {"mean_charges_e": {"Li": 0.92, "Sr": 1.65, "At": 3.29, "O": -1.25}, "mean_basin_volumes_Å3": {"Li": 3.1, "Sr": 16.5, "At": 10.7, "O": 14.4}}, "structure": {"cell": {"a": 9.92, "b": 5.703, "c": 5.793, "beta": 125.48}, "sites": [["Li", "2a", 0, 0, 0], ["Sr", "4i", 0.2507, 0, 0.7451], ["At", "2d", 0, 0.5, 0.5], ["O", "4i", 0.2597, 0, 0.1898], ["O", "8j", 0.0379, 0.2558, 0.2993]], "relaxed_in": "r²SCAN", "starting_structure": "a guess, made by putting other elements into another crystal's structure, with its cell estimated from like compounds, by learned potentials and a fit to DFT's volumes"}, "ground_state": {"method": "r²SCAN", "program": "our DFT code", "energy_above_hull_meV_per_atom": 0, "magnetic_order": "none"}, "notes_on_the_results": {"notes": ["The remaining notes are on the crystal's structure and ground state.", "The crystal's relaxation began in space group P-1 with 10 atoms in the primitive cell, and ended within 0.03 Å of the higher symmetry of space group C2/m."]}, "run_times": {"this_property": ["Our DFT code, r²SCAN single point with Bader charges (10 atoms, 7×7×7 k-mesh): 10 s on 16 vCPUs (Intel Xeon)."]}}